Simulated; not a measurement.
{"formula": "La3NSe3", "space_group": "Pnma", "property": "orbital make-up of the electronic states", "method": {"name": "r²SCAN+rVV10, with Löwdin's projections of the states", "program": "our DFT code", "known_error": "In our tests on 61 crystals, our DFT code and VASP agreed within 0.05 eV on a centre and 1 point on a share nine times in ten, but another choice of orbitals often changes a share by 10 to 60% of itself, and typically moves a centre by 0.1 eV, or by 0.3 for an early metal's d and 0.7 for a metal's p."}, "notes": ["Our DFT code projects the states on free atoms' orbitals, made orthogonal by Löwdin's method, and our own script averages over energy, so counts and shares are approximate.", "A shell's centre is the mean energy of the middle 80% of its filled states, over all its element's atoms, and its marks are the means around their 10% and 90% points. Its count includes its share of the bonds, so a formally empty shell has one too.", "What a shell has below the lowest energy that is counted, as in the 2s bands of N, O and F, is left out, so its count can be short.", "Energies are from the valence-band top, and states are counted down to −12 eV. A shell may have gaps between its marks, so its centre is a mean and needn't be a level. Weight in a distant band can pull a mark far out, and the centre too.", "The shares of the highest filled and the lowest empty state are means over any states that are degenerate with them. Those within 0.3 eV can differ, since a flatter band nearby can outweigh that state.", "The rest of the states lies in shells that aren't named, such as most elements' outer s, or in no orbital, as between the atoms. Most metals' empty p shells aren't projected on, so their neighbours' counts and shares take in part of that weight.", "The d shell of La is wide enough to take in part of the neighbours' states, so its weight in the filled states can be too high.", "The f shell of La is empty in the free atom, so its count is mixed in from other states, and its weight in the filled states depends much on the projection.", "r²SCAN puts the empty f levels of La too low, so their share of the lowest empty states can be too high.", "These states are calculated without spin–orbit coupling, which would split Se 4p.", "The remaining notes are on the crystal's structure and ground state.", "The gap in r²SCAN+rVV10 is typically 20 to 30% too narrow, by our tests."], "caution": "The crystal's structure or ground state is in some doubt; see the notes after the results.", "structure": {"cell": {"a": 12.778, "b": 4.253, "c": 13.566}, "sites": [["La", "4c", 0.0322, 0.25, 0.1553], ["La", "4c", 0.0866, 0.25, 0.6288], ["La", "4c", 0.2204, 0.25, 0.8686], ["N", "4c", 0.0531, 0.25, 0.7966], ["Se", "4c", 0.0808, 0.25, 0.3924], ["Se", "4c", 0.2676, 0.25, 0.2001], ["Se", "4c", 0.3621, 0.25, 0.5039]], "relaxed_in": "r²SCAN+rVV10", "starting_structure": "a guess, made by putting other elements into another crystal's structure, and relaxing or resizing it with learned potentials"}, "values": {"filled_shells": {"La 5d": {"electrons_per_atom": 1.7, "centre_eV": -2.29, "lower_mark_eV": -8.5, "upper_mark_eV": -0.8}, "La 4f": {"electrons_per_atom": 0.2, "centre_eV": -1.08, "lower_mark_eV": -4.4, "upper_mark_eV": -0.3}, "N 2p": {"electrons_per_atom": 3.9, "centre_eV": -1.07, "lower_mark_eV": -2.2, "upper_mark_eV": -0.3}, "Se 4p": {"electrons_per_atom": 4.6, "centre_eV": -1.84, "lower_mark_eV": -3.0, "upper_mark_eV": -0.6}}, "shares_within_0.3_eV_of_the_valence_band_top_percent": {"Se 4p": 50, "N 2p": 32, "La 5d": 8, "La 4f": 7, "the rest": 4}, "shares_within_0.3_eV_of_the_conduction_band_bottom_percent": {"La 5d": 77, "Se 4p": 8, "La 4f": 7, "N 2p": 1, "the rest": 6}, "shares_of_the_highest_filled_state_percent": {"Se 4p": 62, "N 2p": 23, "La 4f": 9, "La 5d": 4, "the rest": 2}, "shares_of_the_lowest_empty_state_percent": {"La 5d": 80, "Se 4p": 7, "La 4f": 6, "N 2p": 1, "the rest": 7}}, "ground_state": {"method": "r²SCAN+rVV10", "program": "our DFT code", "energy_above_hull_meV_per_atom": 0, "magnetic_order": "none"}, "notes_on_the_results": {"notes": ["The remaining notes are on the crystal's structure and ground state.", "Learned potentials relaxed some other structures of this formula and put them higher, and DFT didn't calculate them, so one may still be lower."]}, "run_times": {"this_property": ["Our DFT code, r²SCAN+rVV10 single point with density of states (28 atoms, 54 k-points, 260-point k-mesh for the density of states): 1.9 min on 16 vCPUs (AMD EPYC)."]}}